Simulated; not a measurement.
{"formula": "La3MnAl3Sn2", "space_group": "P-62m", "property": "plasma frequency and Fermi velocity", "method": {"name": "r²SCAN", "program": "The DFT code and BoltzTraP2 26.3.1", "known_error": "In our tests on 28 metals, its plasma frequencies missed the measured ones by 13% in the median and were mostly too high, most of all in the magnets Fe and FeSn, at 1.7 and 2.6 times the measured."}, "notes": ["BoltzTraP2 interpolated the bands from 114 irreducible k-points. The sums over the Fermi surface are at 300 K, without spin–orbit coupling. The plasma frequency is Drude's, unscreened. All electrons are taken to have one mean free path λ, which isn't calculated. Correlations that make electrons heavier are left out.", "These are the figures of the magnetic order that is given, and can change much with that order.", "The remaining notes are on the crystal's structure and ground state.", "r²SCAN can give a metal moments that are too large, or that the real one lacks, and can choose the wrong order."], "values": {"plasma_frequency_eV": 1.81, "rms_fermi_velocity_1e5_m_per_s": 2.58, "resistivity_times_mean_free_path_1e-16_ohm_m2": 41.2, "lowest_plasma_frequency_eV": 1.79, "highest_plasma_frequency_eV": 1.86, "resistivity_times_mean_free_path_along_best_axis_1e-16_ohm_m2": 39.3, "resistivity_times_mean_free_path_along_worst_axis_1e-16_ohm_m2": 42.2}, "structure": {"cell": {"a": 7.556, "c": 4.569}, "sites": [["La", "3f", 0.3968, 0, 0], ["Mn", "1a", 0, 0, 0], ["Al", "3g", 0.7805, 0, 0.5], ["Sn", "2d", "1/3", "2/3", 0.5]], "relaxed_in": "r²SCAN", "starting_structure": "a guess, made by putting other elements into a known structure and scaling its cell"}, "ground_state": {"method": "r²SCAN", "program": "dft", "energy_above_hull_meV_per_atom": 61, "magnetic_order": "antiferromagnetic"}, "notes_on_the_results": {"notes": ["The plasma frequency is 1.79 eV in the ab plane and 1.86 along c, with a root mean square of 1.81. On their own k-mesh, these sums have 0.47 states per eV and atom at the Fermi level.", "The resistivity times λ is 42.2 × 10⁻¹⁶ Ω m² in the ab plane and 39.3 along c, with a harmonic mean of 41.2."]}, "run_times": {"this_property": ["r²SCAN single point with band energies, 5 runs (18 atoms, 294 k-points, spin-polarised): from 47 s (bands at 21 k-points) to 5.3 min (bands at 320 k-points) on 16 vCPUs (Intel Xeon), summing to 12 min.", "BoltzTraP2, band interpolation and Boltzmann transport, 3 runs (18 atoms): from 3 s (12 bands, 21 irreducible k-points) to 3 s (16 bands, 114 irreducible k-points) on 4 vCPUs (AMD EPYC), summing to 9 s.", "Together these used 3.1 vCPU-hours."]}}